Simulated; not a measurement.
{"series": "Thermal ALD on NbSi₂(10-12) with Si3H8", "what_changes": "the metal's precursor", "about": "These values are gathered from the members' own records, and the series may have further members that aren't given here. A pair of members is compared in the methods that have both. The methods disagree on it if two put it in opposite orders, each by more than any stated margin, and it's otherwise too close to tell if one is within that margin. Signs are counted likewise. A percentage is null where the mean size is within the margin. Agreement between methods doesn't show that they're right.", "quantities": [{"quantity": "the lowest temperature at which the film grows, limited or not, in K", "methods_and_checks": ["Our own mean-field simulations of thermal ALD on one face of the film, every 25 °C from 50 to 650 °C, with rate constants from plane-wave DFT: rev-vdW-DF2's structures and vibrations, and each functional's single points. Doses are 10 Pa of the precursor for 2 s and 100 Pa of each co-reactant for 10 s. optB88-vdW is close kin to rev-vdW-DF2, and RPBE has no dispersion, which can give a molecule a false barrier to landing. The model has only the film's own surface and buries free carbon only where a quantity says so, so it can miss the decomposition that ends a real window. It assumes that by-products never return, so that an uphill cycle can run, that a dose of Si or B limits itself, and that just one layer of a compound film can react in a cycle, and mixes freely. It also assumes that H and a co-reactant's own species don't crowd the precursor's, though in DFT's layers they do. Many windows rest on that, so a note gives rev-vdW-DF2's value with shared crowding where it differs. Each cycle has its own list of steps, whose choice can change a carbon-bearing precursor's growth hundreds of times, and decide whether there is any. A full layer can jam, since a step's products need their whole size in it, which can give a false lack of growth. Growth can be very sensitive to those sizes: making one residue 7% smaller cut one cycle's a hundredfold, and giving fragments that differ only in H their own sizes, in place of one, moved some onsets by over 200 K, in several functionals alike. Growth counts as the film's where it's near its composition, the precursor doesn't go on depositing with its residues, and no one foreign solid stays favoured, with over one atom a nm² of its foreign elements on the face, through all the doses (in unlimited growth, the precursor's) of the last cycle, or of most of the last ones where they swing. One usually is after some dose, so a real film may be impure. Growth doesn't count as self-limited where a longer dose of the precursor, or of a co-reactant with Al or Zn, was found to raise the deposit steeply, to several layers. All four functionals put every checked deposition from a halide, a carbonyl or RuO4 too far uphill, by about half of its enthalpy's mean size, so a lack of growth, or etching, may be false even where they agree. This model missed our pass mark against published processes (70% of each outcome right, and temperatures within 50 K, better than guessing their median and 75% in order). So did an earlier version, whose cases guided its changes. It ran at its own doses, on flat faces, and is fitted to no case, but wasn't built blind to any. Growth counted, self-limited or not, at any temperature that the paper tried, unless one foreign solid stayed favoured. The figures are rev-vdW-DF2's. Its new cases are too few for a pass. Of 6 processes that grew the metal, it grew it in 3, but all of those are just old cases with one more dose. In 6 that grew an oxide or a nitride, it grew no metal, but nothing else either. For 7 precursors, its temperatures of decomposition were a mean 219 K from the published ones (42% of the absolute temperature; +162 K with its sign), or 120 K (23%; +40 K) if their carbon can become graphite, against 85 K for guessing their median. Many of the published ones are only upper bounds, and one is disputed. On the old cases, which are no test of the changes, it grew the metal in 19 of the 24 that did (RPBE in 4, and rev-vdW-DF2 in 2 if every adsorbate crowds every other), and wrongly in 3 of the 11 that didn't. It was off by 78 K (16%; +58 K) in 18 lowest reported temperatures of growth, against 47 K for guessing, and by 267 K (50%; +255 K) in 8 of decomposition, or 126 K (24%; +37 K) with graphite, against 86 K. Temperatures outside 50 to 650 °C count as those ends, and without graphite 9 of the 15 precursors didn't decompose below 650 °C. Most of the processes that grew the metal burn the ligands of Ru, Rh or Ir, and none confirms the model's growth from a chloride, or of a silicide or an aluminide. The model also missed our pass mark on published processes for Co, Cu, Ni, Pt, W and four nitrides, with no silicide or aluminide among them. They were listed beforehand, but the model was then changed after runs on closely related cycles, and a few weren't calculated. In rev-vdW-DF2 it grew the metal in 13 of 15 that did (7 if every adsorbate crowds every other, and 4 in RPBE), though two of those were only a Cu precursor's own decomposition. The count stayed at 13 until more of nitrogen's steps were added, which made it 14, but that came after these results had been seen, so the gain is no test. It grew the metal in just 2 of 12 more that had been set aside as poorer tests. It grew a conducting nitride in 2 of 10 that did, and only from 450 °C. Of 28 that gave an oxide, another nitride or nothing, it wrongly grew the conductor in 11 (4 with that crowding), and nothing in 14. With O₂ or O₃ as the only co-reactant, all 12 processes of Co, Cu, Ni and W really gave oxides, but it gave the metal in 7. It was off by a mean 122 K (23% of the absolute temperature; +89 K with its sign) in 11 lowest reported temperatures of growth, most of all on the nitrides, against 79 K for guessing their median. In 11 temperatures of decomposition, many only bounds and none on Cu or Ni, it was off by 264 K (51%; +264 K), or 135 K (26%; +84 K) with graphite, against 66 K. Those figures count as 650 °C the 2 that didn't grow below that, and the 7 that didn't decompose (1 with graphite)."], "members": [{"member": "Nb(CH3)3Cl2", "note": "None up to 923 K in rev-vdW-DF2, r²SCAN+rVV10, optB88-vdW and RPBE. The cycles already deposit from 548 K in rev-vdW-DF2 (solid C), 623 K in r²SCAN+rVV10 (solid SiC) and 573 K in optB88-vdW (solid C), and only the favouring of that solid keeps this from counting. How much of it would form wasn't calculated. Any metal from the precursor by itself grows at this compound face's rates, though it would soon cover the face, so such growth may be false. The precursor's carbon has no sink in the model's main runs, so any that stays shuts the face, and limits the growth by assumption. A lack of deposition by the precursor alone, or a window's upper end, is therefore no sign that it's stable. In the other limit, if its carbon can also become graphite with no barrier, which may be too easy, the precursor alone first goes on depositing at 300 °C in rev-vdW-DF2. Only bare C atoms and chains become graphite, so any other fragments can jam the face, and delay that by over 100 K. Near or below the simulated amounts of Si*, DFT's layers rebuild the face or react, so their saturation is unsure, and a real face may go on reacting."}, {"member": "Nb(CH3O)5", "note": "None up to 923 K in rev-vdW-DF2, r²SCAN+rVV10, optB88-vdW and RPBE. The cycles already deposit from 398 K in r²SCAN+rVV10 (solid SiC), and only the favouring of that solid keeps this from counting. How much of it would form wasn't calculated. The precursor's carbon has no sink in the model's main runs, so any that stays shuts the face, and limits the growth by assumption. A lack of deposition by the precursor alone, or a window's upper end, is therefore no sign that it's stable. In the other limit, if its carbon can also become graphite with no barrier, which may be too easy, the precursor alone still stops up to 650 °C in rev-vdW-DF2. Other residues, or fragments that don't reach bare C, can still shut the face, so that is no sign of stability either. Near or below the simulated amounts of O* and Si*, DFT's layers rebuild the face or react, so their saturation is unsure, and a real face may go on reacting."}, {"member": "Nb(N(CH3)2)5", "note": "None up to 923 K in rev-vdW-DF2, r²SCAN+rVV10, optB88-vdW and RPBE. The cycles already deposit from 798 K in r²SCAN+rVV10 (solid SiC), and only the favouring of that solid keeps this from counting. How much of it would form wasn't calculated. Any metal from the precursor by itself grows at this compound face's rates, though it would soon cover the face, so such growth may be false. The precursor's carbon has no sink in the model's main runs, so any that stays shuts the face, and limits the growth by assumption. A lack of deposition by the precursor alone, or a window's upper end, is therefore no sign that it's stable. In the other limit, if its carbon can also become graphite with no barrier, which may be too easy, the precursor alone first goes on depositing at 475 °C in rev-vdW-DF2. Only bare C atoms and chains become graphite, so any other fragments can jam the face, and delay that by over 100 K. Near or below the simulated amounts of N* and Si*, DFT's layers rebuild the face or react, so their saturation is unsure, and a real face may go on reacting."}, {"member": "NbBr5", "note": "None up to 923 K in rev-vdW-DF2, r²SCAN+rVV10, optB88-vdW and RPBE. NbBr4 leaves as fast as its vapour pressure in the model allows at 50 to 75 °C in rev-vdW-DF2; 50 to 75 °C in r²SCAN+rVV10; 100 to 150 °C in optB88-vdW. That rate is an upper bound, and the pressure can be several powers of ten off, so any etching, onset or end of growth there is unsure. Such swings need the model's uniform layer, and may not be real. Whether the film grows up to 400 °C in rev-vdW-DF2 is reversed if a metal atom can join or leave the film with one halogen, as at a kink. In rev-vdW-DF2 at 175 to 400 °C a dose converts or removes nearly all of the main solid in the one layer within reach, so with a deeper reach it might go on. Near or below the simulated amounts of Br* and Si*, DFT's layers rebuild the face or react, so their saturation is unsure, and a real face may go on reacting."}, {"member": "NbCl5", "note": "None up to 923 K in rev-vdW-DF2, r²SCAN+rVV10 and optB88-vdW. With shared crowding, 548 K. NbCl4 leaves as fast as its vapour pressure in the model allows at 100 °C in rev-vdW-DF2; 50 to 100 °C in r²SCAN+rVV10; 100 to 175 °C in optB88-vdW. That rate is an upper bound, and the pressure can be several powers of ten off, so any etching, onset or end of growth there is unsure. Whether the film grows up to 400 °C in rev-vdW-DF2 is reversed if a metal atom can join or leave the film with one halogen, as at a kink. In rev-vdW-DF2 at 200 to 400 °C a dose converts or removes nearly all of the main solid in the one layer within reach, so with a deeper reach it might go on. Near or below the simulated amounts of Cl* and Si*, DFT's layers rebuild the face or react, so their saturation is unsure, and a real face may go on reacting.", "RPBE": 473.0}, {"member": "NbCp(CO)4", "note": "None up to 923 K in rev-vdW-DF2, r²SCAN+rVV10, optB88-vdW and RPBE. The precursor's carbon has no sink in the model's main runs, so any that stays shuts the face, and limits the growth by assumption. A lack of deposition by the precursor alone, or a window's upper end, is therefore no sign that it's stable. In the other limit, if its carbon can also become graphite with no barrier, which may be too easy, the precursor alone first goes on depositing at 650 °C in rev-vdW-DF2. Only bare C atoms and chains become graphite, so any other fragments can jam the face, and delay that by over 100 K. Near or below the simulated amounts of Nb(Cp)* and Si*, DFT's layers rebuild the face or react, so their saturation is unsure, and a real face may go on reacting."}, {"member": "NbF5", "note": "None up to 923 K in RPBE. Perhaps lower in optB88-vdW. With shared crowding, 323 K. In rev-vdW-DF2 at 150 to 400 °C a dose converts or removes nearly all of the main solid in the one layer within reach, so with a deeper reach it might go on. Near or below the simulated amounts of Si*, DFT's layers rebuild the face or react, so their saturation is unsure, and a real face may go on reacting.", "rev-vdW-DF2": 373.0, "r²SCAN+rVV10": 398.0, "optB88-vdW": 323.0}, {"member": "NbH3Cp2", "note": "None up to 923 K in rev-vdW-DF2, r²SCAN+rVV10, optB88-vdW and RPBE. The precursor's carbon has no sink in the model's main runs, so any that stays shuts the face, and limits the growth by assumption. A lack of deposition by the precursor alone, or a window's upper end, is therefore no sign that it's stable. In the other limit, if its carbon can also become graphite with no barrier, which may be too easy, the precursor alone first goes on depositing at 625 °C in rev-vdW-DF2. Only bare C atoms and chains become graphite, so any other fragments can jam the face, and delay that by over 100 K. Near or below the simulated amounts of Nb(Cp)* and Si*, DFT's layers rebuild the face or react, so their saturation is unsure, and a real face may go on reacting."}, {"member": "NbI5", "note": "None up to 923 K in RPBE. That rate is an upper bound, and the pressure can be several powers of ten off, so any etching, onset or end of growth there is unsure. In rev-vdW-DF2 NbI5's dose is over 10,000 times its vapour pressure at 50 to 75 °C, so it would probably just condense there. The model doesn't let it, so any growth there may be false. At 100 °C in optB88-vdW the cycles don't settle, but swing, and their mean is given. Such swings need the model's uniform layer, and may not be real. In rev-vdW-DF2 at 150 to 400 °C a dose converts or removes nearly all of the main solid in the one layer within reach, so with a deeper reach it might go on. Near or below the simulated amounts of I* and Si*, DFT's layers rebuild the face or react, so their saturation is unsure, and a real face may go on reacting.", "rev-vdW-DF2": 348.0, "r²SCAN+rVV10": 373.0, "optB88-vdW": 348.0}], "agreement": {"all methods but RPBE": {"on_each_member's_sign": {"agree": 2, "disagree": 0}, "on_each_pair's_order": {"agree": 0, "disagree": 0, "too_close_to_tell": 1}}, "all methods": {"on_each_member's_sign": {"agree": 2, "disagree": 0}, "on_each_pair's_order": {"agree": 0, "disagree": 0, "too_close_to_tell": 1}}, "r²SCAN+rVV10 against rev-vdW-DF2": {"on_each_member's_sign": {"agree": 2, "disagree": 0}, "on_each_pair's_order": {"agree": 0, "disagree": 0, "too_close_to_tell": 1}, "mean_absolute_difference_as_percent_of_the_mean_size": 6.9, "mean_absolute_difference_in_changes_between_members_as_percent_of_their_mean_size": null}, "optB88-vdW against rev-vdW-DF2": {"on_each_member's_sign": {"agree": 2, "disagree": 0}, "on_each_pair's_order": {"agree": 0, "disagree": 0, "too_close_to_tell": 1}, "mean_absolute_difference_as_percent_of_the_mean_size": 6.9, "mean_absolute_difference_in_changes_between_members_as_percent_of_their_mean_size": null}}}, {"quantity": "the lowest temperature at which the precursor by itself goes on depositing its metal, or a carbide, nitride, oxide or phosphide of it, in K", "methods_and_checks": ["Our own mean-field simulations of thermal ALD on one face of the film, every 25 °C from 50 to 650 °C, with rate constants from plane-wave DFT: rev-vdW-DF2's structures and vibrations, and each functional's single points. Doses are 10 Pa of the precursor for 2 s and 100 Pa of each co-reactant for 10 s. optB88-vdW is close kin to rev-vdW-DF2, and RPBE has no dispersion, which can give a molecule a false barrier to landing. The model has only the film's own surface and buries free carbon only where a quantity says so, so it can miss the decomposition that ends a real window. It assumes that by-products never return, so that an uphill cycle can run, that a dose of Si or B limits itself, and that just one layer of a compound film can react in a cycle, and mixes freely. It also assumes that H and a co-reactant's own species don't crowd the precursor's, though in DFT's layers they do. Many windows rest on that, so a note gives rev-vdW-DF2's value with shared crowding where it differs. Each cycle has its own list of steps, whose choice can change a carbon-bearing precursor's growth hundreds of times, and decide whether there is any. A full layer can jam, since a step's products need their whole size in it, which can give a false lack of growth. Growth can be very sensitive to those sizes: making one residue 7% smaller cut one cycle's a hundredfold, and giving fragments that differ only in H their own sizes, in place of one, moved some onsets by over 200 K, in several functionals alike. Growth counts as the film's where it's near its composition, the precursor doesn't go on depositing with its residues, and no one foreign solid stays favoured, with over one atom a nm² of its foreign elements on the face, through all the doses (in unlimited growth, the precursor's) of the last cycle, or of most of the last ones where they swing. One usually is after some dose, so a real film may be impure. Growth doesn't count as self-limited where a longer dose of the precursor, or of a co-reactant with Al or Zn, was found to raise the deposit steeply, to several layers. All four functionals put every checked deposition from a halide, a carbonyl or RuO4 too far uphill, by about half of its enthalpy's mean size, so a lack of growth, or etching, may be false even where they agree. This model missed our pass mark against published processes (70% of each outcome right, and temperatures within 50 K, better than guessing their median and 75% in order). So did an earlier version, whose cases guided its changes. It ran at its own doses, on flat faces, and is fitted to no case, but wasn't built blind to any. Growth counted, self-limited or not, at any temperature that the paper tried, unless one foreign solid stayed favoured. The figures are rev-vdW-DF2's. Its new cases are too few for a pass. Of 6 processes that grew the metal, it grew it in 3, but all of those are just old cases with one more dose. In 6 that grew an oxide or a nitride, it grew no metal, but nothing else either. For 7 precursors, its temperatures of decomposition were a mean 219 K from the published ones (42% of the absolute temperature; +162 K with its sign), or 120 K (23%; +40 K) if their carbon can become graphite, against 85 K for guessing their median. Many of the published ones are only upper bounds, and one is disputed. On the old cases, which are no test of the changes, it grew the metal in 19 of the 24 that did (RPBE in 4, and rev-vdW-DF2 in 2 if every adsorbate crowds every other), and wrongly in 3 of the 11 that didn't. It was off by 78 K (16%; +58 K) in 18 lowest reported temperatures of growth, against 47 K for guessing, and by 267 K (50%; +255 K) in 8 of decomposition, or 126 K (24%; +37 K) with graphite, against 86 K. Temperatures outside 50 to 650 °C count as those ends, and without graphite 9 of the 15 precursors didn't decompose below 650 °C. Most of the processes that grew the metal burn the ligands of Ru, Rh or Ir, and none confirms the model's growth from a chloride, or of a silicide or an aluminide. The model also missed our pass mark on published processes for Co, Cu, Ni, Pt, W and four nitrides, with no silicide or aluminide among them. They were listed beforehand, but the model was then changed after runs on closely related cycles, and a few weren't calculated. In rev-vdW-DF2 it grew the metal in 13 of 15 that did (7 if every adsorbate crowds every other, and 4 in RPBE), though two of those were only a Cu precursor's own decomposition. The count stayed at 13 until more of nitrogen's steps were added, which made it 14, but that came after these results had been seen, so the gain is no test. It grew the metal in just 2 of 12 more that had been set aside as poorer tests. It grew a conducting nitride in 2 of 10 that did, and only from 450 °C. Of 28 that gave an oxide, another nitride or nothing, it wrongly grew the conductor in 11 (4 with that crowding), and nothing in 14. With O₂ or O₃ as the only co-reactant, all 12 processes of Co, Cu, Ni and W really gave oxides, but it gave the metal in 7. It was off by a mean 122 K (23% of the absolute temperature; +89 K with its sign) in 11 lowest reported temperatures of growth, most of all on the nitrides, against 79 K for guessing their median. In 11 temperatures of decomposition, many only bounds and none on Cu or Ni, it was off by 264 K (51%; +264 K), or 135 K (26%; +84 K) with graphite, against 66 K. Those figures count as 650 °C the 2 that didn't grow below that, and the 7 that didn't decompose (1 with graphite)."], "members": [{"member": "Nb(CH3)3Cl2", "note": "No temperature can be given in RPBE. With shared crowding, 573 K. Any metal from the precursor by itself grows at this compound face's rates, though it would soon cover the face, so such growth may be false. The precursor's carbon has no sink in the model's main runs, so any that stays shuts the face, and limits the growth by assumption. A lack of deposition by the precursor alone, or a window's upper end, is therefore no sign that it's stable. In the other limit, if its carbon can also become graphite with no barrier, which may be too easy, the precursor alone first goes on depositing at 300 °C in rev-vdW-DF2. Only bare C atoms and chains become graphite, so any other fragments can jam the face, and delay that by over 100 K. ", "rev-vdW-DF2": 598.0, "r²SCAN+rVV10": 673.0, "optB88-vdW": 623.0}, {"member": "Nb(CH3O)5", "note": "No temperature can be given in rev-vdW-DF2, r²SCAN+rVV10, optB88-vdW and RPBE. The precursor's carbon has no sink in the model's main runs, so any that stays shuts the face, and limits the growth by assumption. A lack of deposition by the precursor alone, or a window's upper end, is therefore no sign that it's stable. In the other limit, if its carbon can also become graphite with no barrier, which may be too easy, the precursor alone still stops up to 650 °C in rev-vdW-DF2. Other residues, or fragments that don't reach bare C, can still shut the face, so that is no sign of stability either. Near or below the simulated amounts of O*, DFT's layers rebuild the face or react, so their saturation is unsure, and a real face may go on reacting."}, {"member": "Nb(N(CH3)2)5", "note": "No temperature can be given in RPBE. With shared crowding, 723 K. Any metal from the precursor by itself grows at this compound face's rates, though it would soon cover the face, so such growth may be false. The precursor's carbon has no sink in the model's main runs, so any that stays shuts the face, and limits the growth by assumption. A lack of deposition by the precursor alone, or a window's upper end, is therefore no sign that it's stable. In the other limit, if its carbon can also become graphite with no barrier, which may be too easy, the precursor alone first goes on depositing at 475 °C in rev-vdW-DF2. Only bare C atoms and chains become graphite, so any other fragments can jam the face, and delay that by over 100 K. Near or below the simulated amounts of N*, DFT's layers rebuild the face or react, so their saturation is unsure, and a real face may go on reacting.", "rev-vdW-DF2": 748.0, "r²SCAN+rVV10": 698.0, "optB88-vdW": 673.0}, {"member": "NbBr5", "note": "None up to 923 K in rev-vdW-DF2, r²SCAN+rVV10, optB88-vdW and RPBE. NbBr4 leaves as fast as its vapour pressure in the model allows at 50 °C in rev-vdW-DF2; 50 °C in r²SCAN+rVV10; 100 °C in optB88-vdW. That rate is an upper bound, and the pressure can be several powers of ten off, so any etching, onset or end of growth there is unsure. Near or below the simulated amounts of Br*, DFT's layers rebuild the face or react, so their saturation is unsure, and a real face may go on reacting."}, {"member": "NbCl5", "note": "None up to 923 K in rev-vdW-DF2, r²SCAN+rVV10, optB88-vdW and RPBE. NbCl4 leaves as fast as its vapour pressure in the model allows at 50 °C in r²SCAN+rVV10; 100 °C in optB88-vdW. That rate is an upper bound, and the pressure can be several powers of ten off, so any etching, onset or end of growth there is unsure. Near or below the simulated amounts of Cl*, DFT's layers rebuild the face or react, so their saturation is unsure, and a real face may go on reacting."}, {"member": "NbCp(CO)4", "note": "No temperature can be given in rev-vdW-DF2, r²SCAN+rVV10, optB88-vdW and RPBE. The precursor's carbon has no sink in the model's main runs, so any that stays shuts the face, and limits the growth by assumption. A lack of deposition by the precursor alone, or a window's upper end, is therefore no sign that it's stable. In the other limit, if its carbon can also become graphite with no barrier, which may be too easy, the precursor alone first goes on depositing at 650 °C in rev-vdW-DF2. Only bare C atoms and chains become graphite, so any other fragments can jam the face, and delay that by over 100 K. Near or below the simulated amounts of Nb(Cp)*, DFT's layers rebuild the face or react, so their saturation is unsure, and a real face may go on reacting."}, {"member": "NbF5", "note": "None up to 923 K in rev-vdW-DF2, r²SCAN+rVV10, optB88-vdW and RPBE."}, {"member": "NbH3Cp2", "note": "No temperature can be given in rev-vdW-DF2, r²SCAN+rVV10, optB88-vdW and RPBE. The precursor's carbon has no sink in the model's main runs, so any that stays shuts the face, and limits the growth by assumption. A lack of deposition by the precursor alone, or a window's upper end, is therefore no sign that it's stable. In the other limit, if its carbon can also become graphite with no barrier, which may be too easy, the precursor alone first goes on depositing at 625 °C in rev-vdW-DF2. Only bare C atoms and chains become graphite, so any other fragments can jam the face, and delay that by over 100 K. Near or below the simulated amounts of Nb(Cp)*, DFT's layers rebuild the face or react, so their saturation is unsure, and a real face may go on reacting."}, {"member": "NbI5", "note": "None up to 923 K in rev-vdW-DF2, r²SCAN+rVV10, optB88-vdW and RPBE. That rate is an upper bound, and the pressure can be several powers of ten off, so any etching, onset or end of growth there is unsure. In rev-vdW-DF2 NbI5's dose is over 10,000 times its vapour pressure at 50 to 75 °C, so it would probably just condense there. The model doesn't let it, so any growth there may be false. Near or below the simulated amounts of I*, DFT's layers rebuild the face or react, so their saturation is unsure, and a real face may go on reacting."}], "agreement": {"all methods": {"on_each_member's_sign": {"agree": 2, "disagree": 0}, "on_each_pair's_order": {"agree": 0, "disagree": 0, "too_close_to_tell": 1}}, "r²SCAN+rVV10 against rev-vdW-DF2": {"on_each_member's_sign": {"agree": 2, "disagree": 0}, "on_each_pair's_order": {"agree": 0, "disagree": 0, "too_close_to_tell": 1}, "mean_difference": 12.5, "mean_absolute_difference_as_percent_of_the_mean_size": 9.3, "mean_absolute_difference_in_changes_between_members_as_percent_of_their_mean_size": 83.3}, "optB88-vdW against rev-vdW-DF2": {"on_each_member's_sign": {"agree": 2, "disagree": 0}, "on_each_pair's_order": {"agree": 1, "disagree": 0}, "mean_absolute_difference_as_percent_of_the_mean_size": 7.4, "mean_absolute_difference_in_changes_between_members_as_percent_of_their_mean_size": 66.7}}}, {"quantity": "the lowest temperature at which one dose of the precursor by itself leaves a C atom a nm² in broken ligands, in K", "methods_and_checks": ["Our own mean-field simulations of thermal ALD on one face of the film, every 25 °C from 50 to 650 °C, with rate constants from plane-wave DFT: rev-vdW-DF2's structures and vibrations, and each functional's single points. Doses are 10 Pa of the precursor for 2 s and 100 Pa of each co-reactant for 10 s. optB88-vdW is close kin to rev-vdW-DF2, and RPBE has no dispersion, which can give a molecule a false barrier to landing. The model has only the film's own surface and buries free carbon only where a quantity says so, so it can miss the decomposition that ends a real window. It assumes that by-products never return, so that an uphill cycle can run, that a dose of Si or B limits itself, and that just one layer of a compound film can react in a cycle, and mixes freely. It also assumes that H and a co-reactant's own species don't crowd the precursor's, though in DFT's layers they do. Many windows rest on that, so a note gives rev-vdW-DF2's value with shared crowding where it differs. Each cycle has its own list of steps, whose choice can change a carbon-bearing precursor's growth hundreds of times, and decide whether there is any. A full layer can jam, since a step's products need their whole size in it, which can give a false lack of growth. Growth can be very sensitive to those sizes: making one residue 7% smaller cut one cycle's a hundredfold, and giving fragments that differ only in H their own sizes, in place of one, moved some onsets by over 200 K, in several functionals alike. Growth counts as the film's where it's near its composition, the precursor doesn't go on depositing with its residues, and no one foreign solid stays favoured, with over one atom a nm² of its foreign elements on the face, through all the doses (in unlimited growth, the precursor's) of the last cycle, or of most of the last ones where they swing. One usually is after some dose, so a real film may be impure. Growth doesn't count as self-limited where a longer dose of the precursor, or of a co-reactant with Al or Zn, was found to raise the deposit steeply, to several layers. All four functionals put every checked deposition from a halide, a carbonyl or RuO4 too far uphill, by about half of its enthalpy's mean size, so a lack of growth, or etching, may be false even where they agree. This model missed our pass mark against published processes (70% of each outcome right, and temperatures within 50 K, better than guessing their median and 75% in order). So did an earlier version, whose cases guided its changes. It ran at its own doses, on flat faces, and is fitted to no case, but wasn't built blind to any. Growth counted, self-limited or not, at any temperature that the paper tried, unless one foreign solid stayed favoured. The figures are rev-vdW-DF2's. Its new cases are too few for a pass. Of 6 processes that grew the metal, it grew it in 3, but all of those are just old cases with one more dose. In 6 that grew an oxide or a nitride, it grew no metal, but nothing else either. For 7 precursors, its temperatures of decomposition were a mean 219 K from the published ones (42% of the absolute temperature; +162 K with its sign), or 120 K (23%; +40 K) if their carbon can become graphite, against 85 K for guessing their median. Many of the published ones are only upper bounds, and one is disputed. On the old cases, which are no test of the changes, it grew the metal in 19 of the 24 that did (RPBE in 4, and rev-vdW-DF2 in 2 if every adsorbate crowds every other), and wrongly in 3 of the 11 that didn't. It was off by 78 K (16%; +58 K) in 18 lowest reported temperatures of growth, against 47 K for guessing, and by 267 K (50%; +255 K) in 8 of decomposition, or 126 K (24%; +37 K) with graphite, against 86 K. Temperatures outside 50 to 650 °C count as those ends, and without graphite 9 of the 15 precursors didn't decompose below 650 °C. Most of the processes that grew the metal burn the ligands of Ru, Rh or Ir, and none confirms the model's growth from a chloride, or of a silicide or an aluminide. The model also missed our pass mark on published processes for Co, Cu, Ni, Pt, W and four nitrides, with no silicide or aluminide among them. They were listed beforehand, but the model was then changed after runs on closely related cycles, and a few weren't calculated. In rev-vdW-DF2 it grew the metal in 13 of 15 that did (7 if every adsorbate crowds every other, and 4 in RPBE), though two of those were only a Cu precursor's own decomposition. The count stayed at 13 until more of nitrogen's steps were added, which made it 14, but that came after these results had been seen, so the gain is no test. It grew the metal in just 2 of 12 more that had been set aside as poorer tests. It grew a conducting nitride in 2 of 10 that did, and only from 450 °C. Of 28 that gave an oxide, another nitride or nothing, it wrongly grew the conductor in 11 (4 with that crowding), and nothing in 14. With O₂ or O₃ as the only co-reactant, all 12 processes of Co, Cu, Ni and W really gave oxides, but it gave the metal in 7. It was off by a mean 122 K (23% of the absolute temperature; +89 K with its sign) in 11 lowest reported temperatures of growth, most of all on the nitrides, against 79 K for guessing their median. In 11 temperatures of decomposition, many only bounds and none on Cu or Ni, it was off by 264 K (51%; +264 K), or 135 K (26%; +84 K) with graphite, against 66 K. Those figures count as 650 °C the 2 that didn't grow below that, and the 7 that didn't decompose (1 with graphite)."], "members": [{"member": "Nb(CH3)3Cl2", "note": "None up to 923 K in RPBE. Perhaps lower in rev-vdW-DF2, r²SCAN+rVV10 and optB88-vdW. With shared crowding, 398 K. Any metal from the precursor by itself grows at this compound face's rates, though it would soon cover the face, so such growth may be false. The precursor's carbon has no sink in the model's main runs, so any that stays shuts the face, and limits the growth by assumption. A lack of deposition by the precursor alone, or a window's upper end, is therefore no sign that it's stable. In the other limit, if its carbon can also become graphite with no barrier, which may be too easy, the precursor alone first goes on depositing at 300 °C in rev-vdW-DF2. Only bare C atoms and chains become graphite, so any other fragments can jam the face, and delay that by over 100 K. ", "rev-vdW-DF2": 323.0, "r²SCAN+rVV10": 323.0, "optB88-vdW": 323.0}, {"member": "Nb(CH3O)5", "note": "None up to 923 K in RPBE. With shared crowding, 473 K. The precursor's carbon has no sink in the model's main runs, so any that stays shuts the face, and limits the growth by assumption. A lack of deposition by the precursor alone, or a window's upper end, is therefore no sign that it's stable. In the other limit, if its carbon can also become graphite with no barrier, which may be too easy, the precursor alone still stops up to 650 °C in rev-vdW-DF2. Other residues, or fragments that don't reach bare C, can still shut the face, so that is no sign of stability either. Near or below the simulated amounts of O*, DFT's layers rebuild the face or react, so their saturation is unsure, and a real face may go on reacting.", "rev-vdW-DF2": 348.0, "r²SCAN+rVV10": 423.0, "optB88-vdW": 348.0}, {"member": "Nb(N(CH3)2)5", "note": "None up to 923 K in RPBE. Perhaps lower in rev-vdW-DF2, r²SCAN+rVV10 and optB88-vdW. Any metal from the precursor by itself grows at this compound face's rates, though it would soon cover the face, so such growth may be false. The precursor's carbon has no sink in the model's main runs, so any that stays shuts the face, and limits the growth by assumption. A lack of deposition by the precursor alone, or a window's upper end, is therefore no sign that it's stable. In the other limit, if its carbon can also become graphite with no barrier, which may be too easy, the precursor alone first goes on depositing at 475 °C in rev-vdW-DF2. Only bare C atoms and chains become graphite, so any other fragments can jam the face, and delay that by over 100 K. Near or below the simulated amounts of N*, DFT's layers rebuild the face or react, so their saturation is unsure, and a real face may go on reacting.", "rev-vdW-DF2": 323.0, "r²SCAN+rVV10": 323.0, "optB88-vdW": 323.0}, {"member": "NbCp(CO)4", "note": "None up to 923 K in RPBE. With shared crowding, 573 K. The precursor's carbon has no sink in the model's main runs, so any that stays shuts the face, and limits the growth by assumption. A lack of deposition by the precursor alone, or a window's upper end, is therefore no sign that it's stable. In the other limit, if its carbon can also become graphite with no barrier, which may be too easy, the precursor alone first goes on depositing at 650 °C in rev-vdW-DF2. Only bare C atoms and chains become graphite, so any other fragments can jam the face, and delay that by over 100 K. Near or below the simulated amounts of Nb(Cp)*, DFT's layers rebuild the face or react, so their saturation is unsure, and a real face may go on reacting.", "rev-vdW-DF2": 498.0, "r²SCAN+rVV10": 548.0, "optB88-vdW": 548.0}, {"member": "NbH3Cp2", "note": "None up to 923 K in RPBE. Perhaps lower in rev-vdW-DF2, r²SCAN+rVV10 and optB88-vdW. With shared crowding, 473 K. The precursor's carbon has no sink in the model's main runs, so any that stays shuts the face, and limits the growth by assumption. A lack of deposition by the precursor alone, or a window's upper end, is therefore no sign that it's stable. In the other limit, if its carbon can also become graphite with no barrier, which may be too easy, the precursor alone first goes on depositing at 625 °C in rev-vdW-DF2. Only bare C atoms and chains become graphite, so any other fragments can jam the face, and delay that by over 100 K. Near or below the simulated amounts of Nb(Cp)*, DFT's layers rebuild the face or react, so their saturation is unsure, and a real face may go on reacting.", "rev-vdW-DF2": 323.0, "r²SCAN+rVV10": 323.0, "optB88-vdW": 323.0}], "agreement": {"all methods": {"on_each_member's_sign": {"agree": 5, "disagree": 0}, "on_each_pair's_order": {"agree": 4, "disagree": 0, "too_close_to_tell": 6}}, "r²SCAN+rVV10 against rev-vdW-DF2": {"on_each_member's_sign": {"agree": 5, "disagree": 0}, "on_each_pair's_order": {"agree": 4, "disagree": 0, "too_close_to_tell": 6}, "mean_absolute_difference_as_percent_of_the_mean_size": 6.9, "mean_absolute_difference_in_changes_between_members_as_percent_of_their_mean_size": 53.3}, "optB88-vdW against rev-vdW-DF2": {"on_each_member's_sign": {"agree": 5, "disagree": 0}, "on_each_pair's_order": {"agree": 4, "disagree": 0, "too_close_to_tell": 6}, "mean_difference": 10.0, "mean_absolute_difference_as_percent_of_the_mean_size": 2.8, "mean_absolute_difference_in_changes_between_members_as_percent_of_their_mean_size": 26.7}}}, {"quantity": "the lowest temperature at which the precursor by itself goes on depositing if its carbon can also become graphite with no barrier, in K", "methods_and_checks": ["Our own mean-field simulations of thermal ALD on one face of the film, every 25 °C from 50 to 650 °C, with rate constants from plane-wave DFT: rev-vdW-DF2's structures and vibrations, and each functional's single points. Doses are 10 Pa of the precursor for 2 s and 100 Pa of each co-reactant for 10 s. optB88-vdW is close kin to rev-vdW-DF2, and RPBE has no dispersion, which can give a molecule a false barrier to landing. The model has only the film's own surface and buries free carbon only where a quantity says so, so it can miss the decomposition that ends a real window. It assumes that by-products never return, so that an uphill cycle can run, that a dose of Si or B limits itself, and that just one layer of a compound film can react in a cycle, and mixes freely. It also assumes that H and a co-reactant's own species don't crowd the precursor's, though in DFT's layers they do. Many windows rest on that, so a note gives rev-vdW-DF2's value with shared crowding where it differs. Each cycle has its own list of steps, whose choice can change a carbon-bearing precursor's growth hundreds of times, and decide whether there is any. A full layer can jam, since a step's products need their whole size in it, which can give a false lack of growth. Growth can be very sensitive to those sizes: making one residue 7% smaller cut one cycle's a hundredfold, and giving fragments that differ only in H their own sizes, in place of one, moved some onsets by over 200 K, in several functionals alike. Growth counts as the film's where it's near its composition, the precursor doesn't go on depositing with its residues, and no one foreign solid stays favoured, with over one atom a nm² of its foreign elements on the face, through all the doses (in unlimited growth, the precursor's) of the last cycle, or of most of the last ones where they swing. One usually is after some dose, so a real film may be impure. Growth doesn't count as self-limited where a longer dose of the precursor, or of a co-reactant with Al or Zn, was found to raise the deposit steeply, to several layers. All four functionals put every checked deposition from a halide, a carbonyl or RuO4 too far uphill, by about half of its enthalpy's mean size, so a lack of growth, or etching, may be false even where they agree. This model missed our pass mark against published processes (70% of each outcome right, and temperatures within 50 K, better than guessing their median and 75% in order). So did an earlier version, whose cases guided its changes. It ran at its own doses, on flat faces, and is fitted to no case, but wasn't built blind to any. Growth counted, self-limited or not, at any temperature that the paper tried, unless one foreign solid stayed favoured. The figures are rev-vdW-DF2's. Its new cases are too few for a pass. Of 6 processes that grew the metal, it grew it in 3, but all of those are just old cases with one more dose. In 6 that grew an oxide or a nitride, it grew no metal, but nothing else either. For 7 precursors, its temperatures of decomposition were a mean 219 K from the published ones (42% of the absolute temperature; +162 K with its sign), or 120 K (23%; +40 K) if their carbon can become graphite, against 85 K for guessing their median. Many of the published ones are only upper bounds, and one is disputed. On the old cases, which are no test of the changes, it grew the metal in 19 of the 24 that did (RPBE in 4, and rev-vdW-DF2 in 2 if every adsorbate crowds every other), and wrongly in 3 of the 11 that didn't. It was off by 78 K (16%; +58 K) in 18 lowest reported temperatures of growth, against 47 K for guessing, and by 267 K (50%; +255 K) in 8 of decomposition, or 126 K (24%; +37 K) with graphite, against 86 K. Temperatures outside 50 to 650 °C count as those ends, and without graphite 9 of the 15 precursors didn't decompose below 650 °C. Most of the processes that grew the metal burn the ligands of Ru, Rh or Ir, and none confirms the model's growth from a chloride, or of a silicide or an aluminide. The model also missed our pass mark on published processes for Co, Cu, Ni, Pt, W and four nitrides, with no silicide or aluminide among them. They were listed beforehand, but the model was then changed after runs on closely related cycles, and a few weren't calculated. In rev-vdW-DF2 it grew the metal in 13 of 15 that did (7 if every adsorbate crowds every other, and 4 in RPBE), though two of those were only a Cu precursor's own decomposition. The count stayed at 13 until more of nitrogen's steps were added, which made it 14, but that came after these results had been seen, so the gain is no test. It grew the metal in just 2 of 12 more that had been set aside as poorer tests. It grew a conducting nitride in 2 of 10 that did, and only from 450 °C. Of 28 that gave an oxide, another nitride or nothing, it wrongly grew the conductor in 11 (4 with that crowding), and nothing in 14. With O₂ or O₃ as the only co-reactant, all 12 processes of Co, Cu, Ni and W really gave oxides, but it gave the metal in 7. It was off by a mean 122 K (23% of the absolute temperature; +89 K with its sign) in 11 lowest reported temperatures of growth, most of all on the nitrides, against 79 K for guessing their median. In 11 temperatures of decomposition, many only bounds and none on Cu or Ni, it was off by 264 K (51%; +264 K), or 135 K (26%; +84 K) with graphite, against 66 K. Those figures count as 650 °C the 2 that didn't grow below that, and the 7 that didn't decompose (1 with graphite)."], "members": [{"member": "Nb(CH3)3Cl2", "note": "No temperature can be given in RPBE. Any metal from the precursor by itself grows at this compound face's rates, though it would soon cover the face, so such growth may be false. The precursor's carbon has no sink in the model's main runs, so any that stays shuts the face, and limits the growth by assumption. A lack of deposition by the precursor alone, or a window's upper end, is therefore no sign that it's stable. In the other limit, if its carbon can also become graphite with no barrier, which may be too easy, the precursor alone first goes on depositing at 300 °C in rev-vdW-DF2. Only bare C atoms and chains become graphite, so any other fragments can jam the face, and delay that by over 100 K. ", "rev-vdW-DF2": 573.0, "r²SCAN+rVV10": 648.0, "optB88-vdW": 598.0}, {"member": "Nb(CH3O)5", "note": "No temperature can be given in rev-vdW-DF2, r²SCAN+rVV10, optB88-vdW and RPBE. The precursor's carbon has no sink in the model's main runs, so any that stays shuts the face, and limits the growth by assumption. A lack of deposition by the precursor alone, or a window's upper end, is therefore no sign that it's stable. In the other limit, if its carbon can also become graphite with no barrier, which may be too easy, the precursor alone still stops up to 650 °C in rev-vdW-DF2. Other residues, or fragments that don't reach bare C, can still shut the face, so that is no sign of stability either. Near or below the simulated amounts of O*, DFT's layers rebuild the face or react, so their saturation is unsure, and a real face may go on reacting."}, {"member": "Nb(N(CH3)2)5", "note": "No temperature can be given in RPBE. Any metal from the precursor by itself grows at this compound face's rates, though it would soon cover the face, so such growth may be false. The precursor's carbon has no sink in the model's main runs, so any that stays shuts the face, and limits the growth by assumption. A lack of deposition by the precursor alone, or a window's upper end, is therefore no sign that it's stable. In the other limit, if its carbon can also become graphite with no barrier, which may be too easy, the precursor alone first goes on depositing at 475 °C in rev-vdW-DF2. Only bare C atoms and chains become graphite, so any other fragments can jam the face, and delay that by over 100 K. Near or below the simulated amounts of N*, DFT's layers rebuild the face or react, so their saturation is unsure, and a real face may go on reacting.", "rev-vdW-DF2": 748.0, "r²SCAN+rVV10": 673.0, "optB88-vdW": 673.0}, {"member": "NbCp(CO)4", "note": "No temperature can be given in r²SCAN+rVV10 and RPBE. The precursor's carbon has no sink in the model's main runs, so any that stays shuts the face, and limits the growth by assumption. A lack of deposition by the precursor alone, or a window's upper end, is therefore no sign that it's stable. In the other limit, if its carbon can also become graphite with no barrier, which may be too easy, the precursor alone first goes on depositing at 650 °C in rev-vdW-DF2. Only bare C atoms and chains become graphite, so any other fragments can jam the face, and delay that by over 100 K. Near or below the simulated amounts of Nb(Cp)*, DFT's layers rebuild the face or react, so their saturation is unsure, and a real face may go on reacting.", "rev-vdW-DF2": 923.0, "optB88-vdW": 898.0}, {"member": "NbH3Cp2", "note": "No temperature can be given in r²SCAN+rVV10 and RPBE. The precursor's carbon has no sink in the model's main runs, so any that stays shuts the face, and limits the growth by assumption. A lack of deposition by the precursor alone, or a window's upper end, is therefore no sign that it's stable. In the other limit, if its carbon can also become graphite with no barrier, which may be too easy, the precursor alone first goes on depositing at 625 °C in rev-vdW-DF2. Only bare C atoms and chains become graphite, so any other fragments can jam the face, and delay that by over 100 K. Near or below the simulated amounts of Nb(Cp)*, DFT's layers rebuild the face or react, so their saturation is unsure, and a real face may go on reacting.", "rev-vdW-DF2": 898.0, "optB88-vdW": 898.0}], "agreement": {"all methods": {"on_each_member's_sign": {"agree": 4, "disagree": 0}, "on_each_pair's_order": {"agree": 4, "disagree": 0, "too_close_to_tell": 2}}, "optB88-vdW against rev-vdW-DF2": {"on_each_member's_sign": {"agree": 4, "disagree": 0}, "on_each_pair's_order": {"agree": 5, "disagree": 0, "too_close_to_tell": 1}, "mean_difference": -18.8, "mean_absolute_difference_as_percent_of_the_mean_size": 4.0, "mean_absolute_difference_in_changes_between_members_as_percent_of_their_mean_size": 27.1}, "r²SCAN+rVV10 against rev-vdW-DF2": {"on_each_member's_sign": {"agree": 2, "disagree": 0}, "on_each_pair's_order": {"agree": 0, "disagree": 0, "too_close_to_tell": 1}, "mean_difference": 0.0, "mean_absolute_difference_as_percent_of_the_mean_size": 11.4, "mean_absolute_difference_in_changes_between_members_as_percent_of_their_mean_size": 85.7}}}, {"quantity": "the width of the film's window of self-limited growth up to 400 °C, in K (25 for each temperature in it)", "methods_and_checks": ["Our own mean-field simulations of thermal ALD on one face of the film, every 25 °C from 50 to 650 °C, with rate constants from plane-wave DFT: rev-vdW-DF2's structures and vibrations, and each functional's single points. Doses are 10 Pa of the precursor for 2 s and 100 Pa of each co-reactant for 10 s. optB88-vdW is close kin to rev-vdW-DF2, and RPBE has no dispersion, which can give a molecule a false barrier to landing. The model has only the film's own surface and buries free carbon only where a quantity says so, so it can miss the decomposition that ends a real window. It assumes that by-products never return, so that an uphill cycle can run, that a dose of Si or B limits itself, and that just one layer of a compound film can react in a cycle, and mixes freely. It also assumes that H and a co-reactant's own species don't crowd the precursor's, though in DFT's layers they do. Many windows rest on that, so a note gives rev-vdW-DF2's value with shared crowding where it differs. Each cycle has its own list of steps, whose choice can change a carbon-bearing precursor's growth hundreds of times, and decide whether there is any. A full layer can jam, since a step's products need their whole size in it, which can give a false lack of growth. Growth can be very sensitive to those sizes: making one residue 7% smaller cut one cycle's a hundredfold, and giving fragments that differ only in H their own sizes, in place of one, moved some onsets by over 200 K, in several functionals alike. Growth counts as the film's where it's near its composition, the precursor doesn't go on depositing with its residues, and no one foreign solid stays favoured, with over one atom a nm² of its foreign elements on the face, through all the doses (in unlimited growth, the precursor's) of the last cycle, or of most of the last ones where they swing. One usually is after some dose, so a real film may be impure. Growth doesn't count as self-limited where a longer dose of the precursor, or of a co-reactant with Al or Zn, was found to raise the deposit steeply, to several layers. All four functionals put every checked deposition from a halide, a carbonyl or RuO4 too far uphill, by about half of its enthalpy's mean size, so a lack of growth, or etching, may be false even where they agree. This model missed our pass mark against published processes (70% of each outcome right, and temperatures within 50 K, better than guessing their median and 75% in order). So did an earlier version, whose cases guided its changes. It ran at its own doses, on flat faces, and is fitted to no case, but wasn't built blind to any. Growth counted, self-limited or not, at any temperature that the paper tried, unless one foreign solid stayed favoured. The figures are rev-vdW-DF2's. Its new cases are too few for a pass. Of 6 processes that grew the metal, it grew it in 3, but all of those are just old cases with one more dose. In 6 that grew an oxide or a nitride, it grew no metal, but nothing else either. For 7 precursors, its temperatures of decomposition were a mean 219 K from the published ones (42% of the absolute temperature; +162 K with its sign), or 120 K (23%; +40 K) if their carbon can become graphite, against 85 K for guessing their median. Many of the published ones are only upper bounds, and one is disputed. On the old cases, which are no test of the changes, it grew the metal in 19 of the 24 that did (RPBE in 4, and rev-vdW-DF2 in 2 if every adsorbate crowds every other), and wrongly in 3 of the 11 that didn't. It was off by 78 K (16%; +58 K) in 18 lowest reported temperatures of growth, against 47 K for guessing, and by 267 K (50%; +255 K) in 8 of decomposition, or 126 K (24%; +37 K) with graphite, against 86 K. Temperatures outside 50 to 650 °C count as those ends, and without graphite 9 of the 15 precursors didn't decompose below 650 °C. Most of the processes that grew the metal burn the ligands of Ru, Rh or Ir, and none confirms the model's growth from a chloride, or of a silicide or an aluminide. The model also missed our pass mark on published processes for Co, Cu, Ni, Pt, W and four nitrides, with no silicide or aluminide among them. They were listed beforehand, but the model was then changed after runs on closely related cycles, and a few weren't calculated. In rev-vdW-DF2 it grew the metal in 13 of 15 that did (7 if every adsorbate crowds every other, and 4 in RPBE), though two of those were only a Cu precursor's own decomposition. The count stayed at 13 until more of nitrogen's steps were added, which made it 14, but that came after these results had been seen, so the gain is no test. It grew the metal in just 2 of 12 more that had been set aside as poorer tests. It grew a conducting nitride in 2 of 10 that did, and only from 450 °C. Of 28 that gave an oxide, another nitride or nothing, it wrongly grew the conductor in 11 (4 with that crowding), and nothing in 14. With O₂ or O₃ as the only co-reactant, all 12 processes of Co, Cu, Ni and W really gave oxides, but it gave the metal in 7. It was off by a mean 122 K (23% of the absolute temperature; +89 K with its sign) in 11 lowest reported temperatures of growth, most of all on the nitrides, against 79 K for guessing their median. In 11 temperatures of decomposition, many only bounds and none on Cu or Ni, it was off by 264 K (51%; +264 K), or 135 K (26%; +84 K) with graphite, against 66 K. Those figures count as 650 °C the 2 that didn't grow below that, and the 7 that didn't decompose (1 with graphite)."], "members": [{"member": "Nb(CH3)3Cl2", "note": "Any metal from the precursor by itself grows at this compound face's rates, though it would soon cover the face, so such growth may be false. The precursor's carbon has no sink in the model's main runs, so any that stays shuts the face, and limits the growth by assumption. A lack of deposition by the precursor alone, or a window's upper end, is therefore no sign that it's stable. In the other limit, if its carbon can also become graphite with no barrier, which may be too easy, the precursor alone first goes on depositing at 300 °C in rev-vdW-DF2. Only bare C atoms and chains become graphite, so any other fragments can jam the face, and delay that by over 100 K. Near or below the simulated amounts of Si*, DFT's layers rebuild the face or react, so their saturation is unsure, and a real face may go on reacting.", "rev-vdW-DF2": 0.0, "r²SCAN+rVV10": 0.0, "optB88-vdW": 0.0, "RPBE": 0.0}, {"member": "Nb(CH3O)5", "note": "The precursor's carbon has no sink in the model's main runs, so any that stays shuts the face, and limits the growth by assumption. A lack of deposition by the precursor alone, or a window's upper end, is therefore no sign that it's stable. In the other limit, if its carbon can also become graphite with no barrier, which may be too easy, the precursor alone still stops up to 650 °C in rev-vdW-DF2. Other residues, or fragments that don't reach bare C, can still shut the face, so that is no sign of stability either. Near or below the simulated amounts of O* and Si*, DFT's layers rebuild the face or react, so their saturation is unsure, and a real face may go on reacting.", "rev-vdW-DF2": 0.0, "r²SCAN+rVV10": 0.0, "optB88-vdW": 0.0, "RPBE": 0.0}, {"member": "Nb(N(CH3)2)5", "note": "Any metal from the precursor by itself grows at this compound face's rates, though it would soon cover the face, so such growth may be false. The precursor's carbon has no sink in the model's main runs, so any that stays shuts the face, and limits the growth by assumption. A lack of deposition by the precursor alone, or a window's upper end, is therefore no sign that it's stable. In the other limit, if its carbon can also become graphite with no barrier, which may be too easy, the precursor alone first goes on depositing at 475 °C in rev-vdW-DF2. Only bare C atoms and chains become graphite, so any other fragments can jam the face, and delay that by over 100 K. Near or below the simulated amounts of N* and Si*, DFT's layers rebuild the face or react, so their saturation is unsure, and a real face may go on reacting.", "rev-vdW-DF2": 0.0, "r²SCAN+rVV10": 0.0, "optB88-vdW": 0.0, "RPBE": 0.0}, {"member": "NbBr5", "note": "NbBr4 leaves as fast as its vapour pressure in the model allows at 50 to 75 °C in rev-vdW-DF2; 50 to 75 °C in r²SCAN+rVV10; 100 to 150 °C in optB88-vdW. That rate is an upper bound, and the pressure can be several powers of ten off, so any etching, onset or end of growth there is unsure. Such swings need the model's uniform layer, and may not be real. Whether the film grows up to 400 °C in rev-vdW-DF2 is reversed if a metal atom can join or leave the film with one halogen, as at a kink. In rev-vdW-DF2 at 175 to 400 °C a dose converts or removes nearly all of the main solid in the one layer within reach, so with a deeper reach it might go on. Near or below the simulated amounts of Br* and Si*, DFT's layers rebuild the face or react, so their saturation is unsure, and a real face may go on reacting.", "rev-vdW-DF2": 0.0, "r²SCAN+rVV10": 0.0, "optB88-vdW": 0.0, "RPBE": 0.0}, {"member": "NbCl5", "note": "With shared crowding, 25 K. NbCl4 leaves as fast as its vapour pressure in the model allows at 100 °C in rev-vdW-DF2; 50 to 100 °C in r²SCAN+rVV10; 100 to 175 °C in optB88-vdW. That rate is an upper bound, and the pressure can be several powers of ten off, so any etching, onset or end of growth there is unsure. Whether the film grows up to 400 °C in rev-vdW-DF2 is reversed if a metal atom can join or leave the film with one halogen, as at a kink. In rev-vdW-DF2 at 200 to 400 °C a dose converts or removes nearly all of the main solid in the one layer within reach, so with a deeper reach it might go on. Near or below the simulated amounts of Cl* and Si*, DFT's layers rebuild the face or react, so their saturation is unsure, and a real face may go on reacting.", "rev-vdW-DF2": 0.0, "r²SCAN+rVV10": 0.0, "optB88-vdW": 0.0}, {"member": "NbCp(CO)4", "note": "The precursor's carbon has no sink in the model's main runs, so any that stays shuts the face, and limits the growth by assumption. A lack of deposition by the precursor alone, or a window's upper end, is therefore no sign that it's stable. In the other limit, if its carbon can also become graphite with no barrier, which may be too easy, the precursor alone first goes on depositing at 650 °C in rev-vdW-DF2. Only bare C atoms and chains become graphite, so any other fragments can jam the face, and delay that by over 100 K. Near or below the simulated amounts of Nb(Cp)* and Si*, DFT's layers rebuild the face or react, so their saturation is unsure, and a real face may go on reacting.", "rev-vdW-DF2": 0.0, "r²SCAN+rVV10": 0.0, "optB88-vdW": 0.0, "RPBE": 0.0}, {"member": "NbF5", "note": "In rev-vdW-DF2 at 150 to 400 °C a dose converts or removes nearly all of the main solid in the one layer within reach, so with a deeper reach it might go on. Near or below the simulated amounts of Si*, DFT's layers rebuild the face or react, so their saturation is unsure, and a real face may go on reacting.", "rev-vdW-DF2": 325.0, "r²SCAN+rVV10": 300.0, "RPBE": 0.0}, {"member": "NbH3Cp2", "note": "The precursor's carbon has no sink in the model's main runs, so any that stays shuts the face, and limits the growth by assumption. A lack of deposition by the precursor alone, or a window's upper end, is therefore no sign that it's stable. In the other limit, if its carbon can also become graphite with no barrier, which may be too easy, the precursor alone first goes on depositing at 625 °C in rev-vdW-DF2. Only bare C atoms and chains become graphite, so any other fragments can jam the face, and delay that by over 100 K. Near or below the simulated amounts of Nb(Cp)* and Si*, DFT's layers rebuild the face or react, so their saturation is unsure, and a real face may go on reacting.", "rev-vdW-DF2": 0.0, "r²SCAN+rVV10": 0.0, "optB88-vdW": 0.0, "RPBE": 0.0}, {"member": "NbI5", "note": "With shared crowding, 25 K. That rate is an upper bound, and the pressure can be several powers of ten off, so any etching, onset or end of growth there is unsure. In rev-vdW-DF2 NbI5's dose is over 10,000 times its vapour pressure at 50 to 75 °C, so it would probably just condense there. The model doesn't let it, so any growth there may be false. At 100 °C in optB88-vdW the cycles don't settle, but swing, and their mean is given. Such swings need the model's uniform layer, and may not be real. In rev-vdW-DF2 at 150 to 400 °C a dose converts or removes nearly all of the main solid in the one layer within reach, so with a deeper reach it might go on. Near or below the simulated amounts of I* and Si*, DFT's layers rebuild the face or react, so their saturation is unsure, and a real face may go on reacting.", "rev-vdW-DF2": 75.0, "RPBE": 0.0}]}]}